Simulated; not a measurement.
{"reaction": "SiHCl3 + Si2Cl6 → SiHCl2SiCl3 + SiCl4", "what": "Silylation in the gas: Cl on Si changes places with SiCl3 on the Si of Si2Cl6.", "about": "One reaction of two uncharged molecules in the gas. The first is a precursor for atomic layer or chemical vapour deposition, a fragment of one or the product of its earlier exchanges, and the other a co-reactant, etchant, by-product or radical that it may meet. Such reactions run where doses overlap, and are only analogues of those on a surface. The reaction was listed by rule, so the same pair may react faster in another way, and its molecules may never have been made. Each is taken as a monomer, though some, such as BH3 and many of Al's, dimerise. Formulas show which atoms are joined, and no multiple bonds.", "method": {"program": "PySCF 2.15.1, in Gaussian basis sets with density fitting. Elements beyond Kr have scalar-relativistic core potentials, and lighter ones no relativity.", "search": "The learned potential OrbMol-v2 searched each molecule's shapes, conformers and spins. It sought the path from random guesses with the bonds half made, and by drawing the free molecules together, and followed each saddle down on both sides. Isomers of one complex are taken to interconvert freely.", "structures": "The lowest few forms of each molecule and the lowest path's saddles were relaxed in ωB97X-D3(BJ), in def2-TZVP with def2-SVP on C and H. So were that path's intermediates, and the reactants' complex and the deepest one where the potential binds them by over 34 kJ/mol, in one whole spin. That functional also gave the harmonic vibrations (by finite differences), the dipoles, the Mayer bond orders and the Hirshfeld charges, whose free atoms are spherical, spin-restricted Hartree–Fock ones.", "energies": "Single points on those structures in def2-TZVPD, with no counterpoise correction. ωB97M-V is the main method, and each molecule has the spin that is lowest in it. Open shells are unrestricted, and so is a singlet saddle, pair's complex or molecule with a partly filled d shell, where ωB97X-D3(BJ) finds that lower. Those states were tested for stability only in that functional, from which the others start. The d⁰ molecules of Cr, Ru and Os were tested too, unless a doubt says otherwise, but are taken as open shells only where all four functionals prefer that by 8 kJ/mol or more, since exact exchange favours it. Other singlet molecules are restricted and untested. r²SCAN has no exact exchange, and usually puts barriers too low. Spin–orbit coupling is left out, but for the levels of free O, OH and halogen atoms, which are from separate first-order PBE0 runs in our DFT code.", "CCSD(T)": "On restricted Hartree–Fock orbitals with a frozen core, in def2-TZVPP, plus MP2's change on going to def2-QZVPP. It isn't extrapolated to a complete basis. Transition metals' outer s and p shells, and the d shells of Ga to Br and In to I, are correlated in these valence bases with no counterpoise correction, which overbinds their saddles and complexes (by up to 26 kJ/mol, or 39%, in a few tests in MP2).", "thermal_terms": "Ideal gases at 1 bar, of rigid rotors with unscaled harmonic vibrations, each in one conformer. The entropy of modes under about 100 cm⁻¹ is damped by Grimme's formula. All the methods share these terms.", "rates": "Transition-state theory from the free reactants over each saddle, with Eckart's tunnelling. That is in series with their meeting, as hard spheres 5 Å across, and with the products' parting, by detailed balance with such a meeting (or for a single product, with its falling apart at kT/h). They're forward rates, in the limit of high pressure, with any complex in a steady state. An error of 10 kJ/mol changes one eightfold at 300 °C. The shared entropies' error can be tenfold too, and isn't in the spread."}, "known_errors": ["Against measurements on small molecules, ωB97M-V missed three of our five marks. Its reaction enthalpies are off by 7 kJ/mol on average (8%) in 27 cases with no transition metal, which passed, and by 20 (24%) in 14 with one, which missed. Its 16 rates of abstraction are off threefold on average, which passed. Its 12 other rates are off twentyfold, and their changes between like cases by 106%, which missed. The worst are its only two of transition metals: Ti(NMe2)4 with NH3 is ten million times too slow, for no known reason, and Fe(CO)4 with H2, which changes spin, 20,000 times too fast. Its 20 activation energies are off by 7 kJ/mol (42%), which missed. In that order CCSD(T), which lacks that Ti case, is off by 6%, 16%, elevenfold, eightfold and 21%. Four more cases have no calculated rate. Nearly all the rates are of silanes and germanes, and none is of Mo, W, Ru, Rh or Ir, nor of an exchange between centres, a silylation, an addition to an oxo or a transfer of O.", "In 47 random cases with a rate, most of them small, a separate search from other random starts gave one over ten times higher in 1 (2%), by 300,000 times, and over ten times lower in 2.", "DFT refines only the potential's lowest saddle for a stage, unless that fails. "], "molecules": {"SiHCl3": {"spin": "singlet", "reacting_bonds": ["Si–Cl 2.03 Å, order 1.22"], "charges_e": ["Si +0.35"], "dipole_D": 0.83, "symmetry_number": 3}, "Si2Cl6": {"spin": "singlet", "reacting_bonds": ["Si–Si 2.31 Å, order 0.90"], "charges_e": ["Si +0.24"], "dipole_D": 0.0, "symmetry_number": 6}, "SiHCl2SiCl3": {"spin": "singlet", "reacting_bonds": ["Si–Si 2.31 Å, order 0.90"], "charges_e": ["Si +0.25"], "dipole_D": 0.9, "symmetry_number": 1}, "SiCl4": {"spin": "singlet", "reacting_bonds": ["Si–Cl 2.02 Å, order 1.25"], "charges_e": ["Si +0.34"], "dipole_D": 0.01, "symmetry_number": 12}}, "reaction_enthalpy_at_298_K_kJ_mol": {"ωB97M-V": 7.8, "PW6B95-D3(BJ)": 8.3, "PBE0-D3(BJ)": 8.3, "r²SCAN-D4": 8.4, "CCSD(T)": 8.0, "range": "0.6 kJ/mol, 7% of their mean size", "signs": "agree"}, "of_which_zero_point_kJ_mol": -0.6, "reaction_entropy_at_298_K_J_mol_K": 4.7, "ωB97M-V_reaction_free_energy_at_1_bar_kJ_mol": {"100 °C": 5.9, "200 °C": 5.3, "300 °C": 4.7, "400 °C": 4.0}, "paths": [{"whole_spin": "singlet", "tries": 192, "path": "The lowest found. A lower one may exist.", "stages": [{"saddle_between": "the reactants' complex and the products' complex, by descents in DFT", "imaginary_mode_cm-1": "201i", "enthalpy_over_the_free_reactants_at_298_K_kJ_mol": {"ωB97M-V": 284.3, "PW6B95-D3(BJ)": 270.9, "PBE0-D3(BJ)": 275.0, "r²SCAN-D4": 286.0, "range": "15.1 kJ/mol, 5% of their mean size", "signs": "agree"}, "of_which_zero_point_kJ_mol": 0.8, "entropy_at_298_K_J_mol_K": -185.0, "parting": ["Si–Cl 2.20 Å, order 0.74", "Si–Si 2.97 Å, order 0.35"], "forming": ["Si–Si 2.76 Å, order 0.48", "Si–Cl 2.18 Å, order 0.80"], "charge_on_the_first_reactants_atoms_e": 0.18, "structure_Å": "Cl 0.00 0.00 0.00; Si 0.92 0.96 1.52; H 2.30 1.44 1.59; Cl -0.58 2.12 2.64; Cl 0.97 -0.50 2.99; Cl 1.02 4.49 -1.57; Si 1.49 3.13 -0.08; Cl 2.87 4.09 1.13; Cl 2.65 1.77 -1.15; Si -1.20 3.53 1.10; Cl -3.01 3.83 2.04; Cl -0.31 5.30 1.37; Cl -1.79 2.81 -0.68"}]}], "rates": {"°C": [100, 200, 300, 400], "log10_rate_constant_cm3_per_molecule_and_s": {"ωB97M-V": [-55.9, -47.3, -41.7, -37.7], "PW6B95-D3(BJ)": [-54.0, -45.8, -40.5, -36.7], "PBE0-D3(BJ)": [-54.6, -46.3, -40.8, -37.0], "r²SCAN-D4": [-56.1, -47.5, -41.8, -37.8], "range": [2.1, 1.7, 1.3, 1.1]}, "ωB97M-V_log10_chance_per_collision": [-46.3, -37.7, -32.1, -28.2], "ωB97M-V_limited_at_300_°C_by": "a saddle", "ωB97M-V_tunnelling_factor_at_the_highest_saddle": [1.0, 1.0, 1.0, 1.0]}, "run_times": ["search over shapes, conformers and spins, with the learned potential OrbMol-v2, 4 runs (5 to 8 atoms): 10 to 23 s each on 4 vCPUs (AMD EPYC, Intel Xeon).", "ωB97X-D3(BJ) relaxations and vibrations, and single points in four functionals, in PySCF, 4 runs (5 to 8 atoms): 83 to 576 s each on 8 vCPUs (AMD EPYC, Intel Xeon).", "search for a reaction's path, with the learned potential OrbMol-v2, 2 runs (13 atoms): 316 to 407 s each on 16 vCPUs (AMD EPYC, Intel Xeon).", "ωB97X-D3(BJ) saddle search and vibrations, and single points in four functionals, in PySCF (13 atoms): 5,535 s on 32 vCPUs (AMD EPYC).", "CCSD(T) in a triple-zeta basis, and MP2 in that and a quadruple-zeta one, in PySCF (5 atoms): 143 s on 4 vCPUs (AMD EPYC).", "CCSD(T) in a triple-zeta basis, and MP2 in that and a quadruple-zeta one, in PySCF, 2 runs (8 atoms): 1,014 to 1,452 s each on 16 vCPUs (AMD EPYC).", "CCSD(T) in a triple-zeta basis, and MP2 in that and a quadruple-zeta one, in PySCF (5 atoms): 164 s on 8 vCPUs (AMD EPYC)."]}